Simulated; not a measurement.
{"series": "Competing phases: rock-salt MgO with 4 M for Mg in 16 formula units, with its cations in a quasi-random order, stress-free", "what_changes": "M", "about": "These values are gathered from the members' own records, and the series may have further members that aren't given here. A pair of members is compared in the methods that have both. The methods disagree on it if two put it in opposite orders, each by more than any stated margin, and it's otherwise too close to tell if one is within that margin. Signs are counted likewise. A percentage is null where the mean size is within the margin. Agreement between methods doesn't show that they're right.", "quantities": [{"quantity": "its energy over the compounds into which it could split, in meV per formula unit", "methods_and_checks": ["DFT in VASP at 0 K, in small ordered cells, from structures that the learned potential PET-MAD proposed. Each functional has its own relaxations, but for HSE06, which is on the r²SCAN+rVV10 structures. For such cells it has no check against measurements. A doped cell is one arrangement in one shape of cell, either of which can decide the sign of a change."], "members": [{"member": "Ba", "note": "As the cell repeats, its added Ba atoms form endless rows of sites under 4 Å apart. The rock-salt cell ends in another form in the LDA than in r²SCAN+rVV10 and PBEsol, so their values are for different structures, in which some distances differ by about 0.5 Å or more, even at one volume. From some starts the learned potential relaxed the rock-salt cell into another structure, which it put about 122 meV per formula unit lower, so that cell is probably only metastable. The rock-salt cell is partly rebuilt, since in r²SCAN+rVV10 its framework has 6 bonds that the ideal phase lacks. The rock-salt cell is partly rebuilt, since in PBEsol its framework has 5 bonds that the ideal phase lacks. The rock-salt cell is partly rebuilt, since in the LDA its framework has 10 bonds that the ideal phase lacks. The rock-salt cell is at the edge of what counts as that phase, since in the LDA its bonds or its shape have changed by more than the search itself allowed.", "r²SCAN+rVV10": 515.1, "PBEsol": 456.3, "LDA": 484.4, "HSE06": 476.2}, {"member": "Be", "note": "As the cell repeats, its added Be atoms form endless rows of sites under 4 Å apart.", "r²SCAN+rVV10": 294.7, "PBEsol": 286.5, "LDA": 300.7, "HSE06": 290.7}, {"member": "Ca", "note": "As the cell repeats, its added Ca atoms form endless rows of sites under 4 Å apart.", "r²SCAN+rVV10": 182.9, "PBEsol": 150.0, "LDA": 156.4, "HSE06": 178.1}, {"member": "Sr", "r²SCAN+rVV10": 431.6, "PBEsol": 368.4, "LDA": 389.2, "HSE06": 417.4}, {"member": "Zn", "r²SCAN+rVV10": 34.3, "PBEsol": 47.5, "LDA": 45.3, "HSE06": 62.0}], "agreement": {"margin": 1.5, "all methods": {"on_each_member's_sign": {"agree": 5, "disagree": 0}, "on_each_pair's_order": {"agree": 10, "disagree": 0}}, "PBEsol against r²SCAN+rVV10": {"on_each_member's_sign": {"agree": 5, "disagree": 0}, "on_each_pair's_order": {"agree": 10, "disagree": 0}, "mean_difference": -30.0, "mean_absolute_difference_as_percent_of_the_mean_size": 12.1, "mean_absolute_difference_in_changes_between_members_as_percent_of_their_mean_size": 16.8}, "LDA against r²SCAN+rVV10": {"on_each_member's_sign": {"agree": 5, "disagree": 0}, "on_each_pair's_order": {"agree": 10, "disagree": 0}, "mean_difference": -16.5, "mean_absolute_difference_as_percent_of_the_mean_size": 8.0, "mean_absolute_difference_in_changes_between_members_as_percent_of_their_mean_size": 11.9}, "HSE06 against r²SCAN+rVV10": {"on_each_member's_sign": {"agree": 5, "disagree": 0}, "on_each_pair's_order": {"agree": 10, "disagree": 0}, "mean_difference": -6.84, "mean_absolute_difference_as_percent_of_the_mean_size": 6.1, "mean_absolute_difference_in_changes_between_members_as_percent_of_their_mean_size": 11.8}}}, {"quantity": "the wurtzite phase's energy over the rock-salt one's, in meV per formula unit", "methods_and_checks": ["DFT in VASP at 0 K, in small ordered cells, from structures that the learned potential PET-MAD proposed. Each functional has its own relaxations, but for HSE06, which is on the r²SCAN+rVV10 structures. Of the checks against measurements that bear on such cells, r²SCAN+rVV10 passed 1 and missed none, as the members' records say. A doped cell is one arrangement in one shape of cell, either of which can decide the sign of a change."], "members": [{"member": "Be", "note": "As the cell repeats, its added Be atoms form endless rows of sites under 4 Å apart. The wurtzite cell ends in another form in PBEsol than in r²SCAN+rVV10 and the LDA, so their values are for different structures, in which some distances differ by about 1.0 Å or more, even at one volume. The functionals end in different forms of the wurtzite cell, whose framework's bonds number 74 in r²SCAN+rVV10, 65 in PBEsol and 74 in the LDA. HSE06's energy for the wurtzite cell isn't for the form that r²SCAN+rVV10 kept, but for another of that functional's relaxed forms, which HSE06 puts 2 meV per formula unit lower.", "r²SCAN+rVV10": 43.1, "PBEsol": 26.2, "LDA": 47.4, "HSE06": 4.0}, {"member": "Zn", "r²SCAN+rVV10": 110.0, "PBEsol": 79.8, "LDA": 105.3, "HSE06": 47.7}], "agreement": {"margin": 1.5, "all methods": {"on_each_member's_sign": {"agree": 2, "disagree": 0}, "on_each_pair's_order": {"agree": 1, "disagree": 0}}, "PBEsol against r²SCAN+rVV10": {"on_each_member's_sign": {"agree": 2, "disagree": 0}, "on_each_pair's_order": {"agree": 1, "disagree": 0}, "mean_difference": -23.6, "mean_absolute_difference_as_percent_of_the_mean_size": 30.8, "mean_absolute_difference_in_changes_between_members_as_percent_of_their_mean_size": 19.9}, "LDA against r²SCAN+rVV10": {"on_each_member's_sign": {"agree": 2, "disagree": 0}, "on_each_pair's_order": {"agree": 1, "disagree": 0}, "mean_difference": -0.2, "mean_absolute_difference_as_percent_of_the_mean_size": 5.9, "mean_absolute_difference_in_changes_between_members_as_percent_of_their_mean_size": 13.5}, "HSE06 against r²SCAN+rVV10": {"on_each_member's_sign": {"agree": 2, "disagree": 0}, "on_each_pair's_order": {"agree": 1, "disagree": 0}, "mean_difference": -50.7, "mean_absolute_difference_as_percent_of_the_mean_size": 66.2, "mean_absolute_difference_in_changes_between_members_as_percent_of_their_mean_size": 34.7}}}]}